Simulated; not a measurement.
{"material": "R-3m Ti₅Al₂C₃(0001) on Pnma TcP₃(100)", "family": "metals on semiconductors and insulators", "design": {"substrate": "TcP3", "film": "Ti5Al2C3", "fit": 1}, "method": "One abrupt interface between two stoichiometric slabs in vacuum, at 0 K, with the film strained to the substrate. Indices are on the axes of each space group's standard setting. Each crystal was relaxed beforehand in r²SCAN+rVV10 in VASP. The learned potential PET-MAD ranked its faces and endings, and with D3 chose the arrangement, and but for magnetic metals and some other magnets set the film's thinning and inner displacements and each slab's far face, which DFT holds as they are. r²SCAN+rVV10 in our DFT code (PAW, 480 eV, dipole correction) relaxed up to 6 Å on each side of the interface, and the same atoms of each slab alone, for up to three pairs of endings. The values are those of the pair with the highest work of separation less the cost of its two cuts, which is the potential's less what the bare slabs gain in DFT. Band edges are those of the unstrained bulk crystals in HSE06, plus any spin–orbit shift from r²SCAN in VASP, lined up by the atoms' potentials in each slab's middle, and followed to the interface along any field there.", "check_against_measurements": {"summary": "The barriers were compared with published measurements on 249 pairs, whatever face was measured and with a pair's two barriers related by its measured gap, and were 0.45 eV off for electrons and 0.53 for holes (root mean square), with the largest misses on wide gaps. Their differences between two substrates under one metal beat predicting none, though for electrons only narrowly without the gaps of over 5 eV, but those between two metals on one substrate didn't: they were 0.44 eV off against 0.38, though 70% of those measured at 0.2 eV or more had the right sign. The works were compared with those of 62 pairs, mostly from liquid drops on ceramics or glass and then raised by 28% (the median by which the solid metals' calculated surface energies exceed their liquids' measured surface tensions), and were 0.76 J/m² too high on average, most of all on nitrides, SiC and diamond, and their differences were worse than predicting none (1.04 against 0.54 J/m²). The dipole is unchecked. Where two metals' barriers were calculated to differ by 0.65 eV or more, the measured difference was typically a third of that, so a ranking of metals is the calculation's, and may not hold in real contacts. The 25 electron barriers that were calculated at 0.6 eV or less, with 1.5 eV or more for holes, were 0.5 eV too low on average. About a fifth of the library was added after this comparison: most of its magnets, ordered alloys and semimetals, every crystal of over 24 atoms, and those with Pr, Nd or a noble gas. Eleven electron barriers with those metals, seven of them Cr's, were then 0.77 eV off, or 0.43 without Cr on BN, which was 2.2 eV too low. Three more were stopped unfinished.", "properties": {"electron barrier": {"bar": "missed, with an error in a change of substrate of 0.63 eV, against a bar of 0.40 and 1.31 for predicting no change", "least_change_taken_as_resolved": "0.65 eV"}, "hole barrier": {"bar": "missed, with an error in a change of substrate of 0.80 eV, against a bar of 0.40 and 1.71 for predicting no change", "least_change_taken_as_resolved": "0.8 eV"}}, "failed": {"a barrier's change between two metals on one substrate": "an error of 0.44 eV, against a bar of 0.40 and 0.38 for predicting no change", "work of separation": "an error in a change of 1.04 J/m², against a bar of 0.45 and 0.54 for predicting no change"}}, "known_limit": "Against measurements of liquid metals on crystals with a gap, this method's works of separation did worse than predicting no change. They are those of ideal, clean faces, and can be many times the measured ones, above all on diamond, SiC and nitrides.", "warnings": ["Nothing tests how far the two crystals would react in time, or whether this interface could be grown. Other faces, endings or oxygen contents can give very different values."], "substrate": {"formula": "TcP3", "space_group": "Pnma", "lattice_lengths_A": [15.343, 3.106, 5.129], "face": "(100)", "cells_in_the_ending": 1, "outer_planes_before_relaxing": "P, Tc at 0.9 Å, P at 1.4 Å, P at 3.0 Å", "on_the_relaxed_bare_face": "each element's outermost atom lies at a depth of 0.0 Å for P and 1.0 Å for Tc", "hse06_gap_eV": 0.95, "r2scan_rvv10_gap_without_spin_orbit_coupling_eV": 0.52, "spin_orbit_coupling_included": true, "bare_ionisation_energy_eV": 5.56, "bare_electron_affinity_eV": 4.61}, "film": {"formula": "Ti5Al2C3", "space_group": "R-3m", "lattice_lengths_A": [3.061, 3.061, 48.44], "face": "(0001)", "cells_in_the_ending": 1, "outer_planes_before_relaxing": "Ti, C at 1.1 Å, Ti at 2.4 Å", "on_the_relaxed_bare_face": "each element's outermost atom lies at a depth of 0.0 Å for Ti, 1.0 Å for C and 7.0 Å for Al", "note": "The lattice lengths are the unstrained crystal's, and the bare levels the strained film's.", "bare_work_function_eV": 4.84}, "fit": "2 cells of Ti₅Al₂C₃(0001) on 1 of TcP₃(100), with [1-210] along [010], in 15.9 Å² and 44 atoms; the film is strained by +1.5% and −3.2% in the plane and +0.7% along its normal", "values": {"electron_barrier_eV": 0.39, "hole_barrier_eV": 0.56, "work_of_separation_J_per_m2": 4.83, "shortest_distance_across_A": 2.46, "interface_dipole_eV": -0.15}, "standard_errors": {}, "definitions": {"electron_barrier_eV": "The substrate's conduction edge less the Fermi level.", "hole_barrier_eV": "The Fermi level less the substrate's valence edge.", "work_of_separation_J_per_m2": "The energy to part the interface into two relaxed slabs, with the film still strained.", "shortest_distance_across_A": "The shortest distance between an atom of the substrate and one of the film.", "interface_dipole_eV": "How far joining raises the film's levels against the substrate's, from where a common vacuum level puts them."}, "search": ["the learned potential PET-MAD, with D3's dispersion, relaxed 48 placings of 3 pairs of endings, and has a work of separation of 5.47 J/m² for this one", "TcP₃ ends, before relaxing and in one cell of its face, in P, Tc at 0.9 Å, P at 1.4 Å, P at 3.0 Å", "Ti₅Al₂C₃ ends, before relaxing and in one cell of its face, in Ti, C at 1.1 Å, Ti at 2.4 Å"], "other_endings": [], "bonding": "shortest distance across 2.46 Å (Ti–P, the film's atom first); contacts within 1.17 times their covalent radii and 0.7 Å of both atoms' shortest: Ti–P 25.1 per nm² at 2.46–2.96 Å, Ti–Tc 18.8 per nm² at 2.86–3.11 Å", "structure": {"cell_A": [[3.106, 0.0, 0.0], [0.0, 5.129, 0.0], [0.0, 0.0, 50.4]], "symbols": "P Tc P P P P Tc P P Tc P P P P Tc P P Tc P P P P Tc P Al Ti C Ti Al Ti C Ti C Ti Al Ti C Ti Al Ti C Ti C Ti", "substrate_atoms": 24, "positions_from_the_learned_potential_A": [[2.32, 2.45, 6.67], [0.77, 0.88, 7.57], [2.32, 4.25, 7.89], [0.77, 1.86, 9.56], [2.33, 3.37, 9.93], [0.78, 0.92, 11.56], [2.33, 4.36, 12.05], [0.78, 2.68, 12.91], [2.33, 0.11, 14.24], [0.78, 1.8, 15.11], [2.33, 3.48, 15.6], [0.78, 0.75, 17.22], [2.33, 4.38, 17.61], [0.78, 1.64, 19.23], [2.33, 3.33, 19.72], [0.78, 5.02, 20.59], [2.33, 2.45, 21.92], [0.78, 0.77, 22.78], [2.33, 4.21, 23.27], [0.78, 1.79, 24.87], [2.33, 3.29, 25.29], [0.78, 0.79, 26.86], [2.33, 4.29, 27.37], [0.78, 2.57, 28.07], [0.79, 3.88, 43.73], [2.34, 4.71, 41.49], [2.34, 2.99, 40.33], [0.79, 3.84, 39.17], [2.33, 4.69, 36.92], [0.78, 3.84, 34.63], [2.33, 2.99, 33.54], [2.33, 4.72, 32.24], [0.78, 3.89, 30.98], [2.33, 3.02, 29.93], [2.34, 1.32, 43.73], [0.79, 2.15, 41.49], [0.79, 0.43, 40.33], [2.34, 1.28, 39.17], [0.78, 2.12, 36.92], [2.33, 1.27, 34.63], [0.78, 0.43, 33.54], [0.78, 2.14, 32.24], [2.33, 1.27, 30.91], [0.78, 0.45, 29.73]], "relaxed_positions_A": [[2.32, 2.45, 6.67], [0.77, 0.88, 7.57], [2.32, 4.25, 7.89], [0.77, 1.86, 9.56], [2.33, 3.37, 9.93], [0.78, 0.92, 11.56], [2.33, 4.36, 12.05], [0.78, 2.68, 12.91], [2.33, 0.11, 14.24], [0.78, 1.8, 15.11], [2.33, 3.48, 15.6], [0.78, 0.75, 17.22], [2.33, 4.38, 17.61], [0.78, 1.64, 19.23], [2.33, 3.33, 19.72], [0.78, 5.02, 20.59], [2.33, 2.45, 21.92], [0.78, 0.77, 22.78], [2.33, 4.21, 23.28], [0.78, 1.8, 24.88], [2.33, 3.31, 25.3], [0.78, 0.84, 26.89], [2.33, 4.33, 27.43], [0.78, 2.6, 28.12], [0.79, 3.9, 43.8], [2.34, 4.72, 41.56], [2.34, 3.01, 40.39], [0.78, 3.85, 39.24], [2.33, 4.7, 36.98], [0.78, 3.85, 34.69], [2.33, 3.0, 33.61], [2.33, 4.73, 32.3], [0.78, 3.89, 31.05], [2.33, 3.04, 29.99], [2.34, 1.33, 43.8], [0.78, 2.16, 41.56], [0.78, 0.44, 40.39], [2.34, 1.29, 39.24], [0.78, 2.13, 36.98], [2.33, 1.29, 34.69], [0.78, 0.44, 33.6], [0.78, 2.14, 32.31], [2.33, 1.28, 30.99], [0.78, 0.43, 29.83]], "largest_force_eV_per_A": 0.036}, "run_times": ["structure search with the learned potential PET-MAD and D3 (44 atoms): 97 s on 16 vCPUs (AMD EPYC).", "r²SCAN+rVV10 potentials and edges of a bulk crystal in our DFT code (16 atoms): 4 s on 16 vCPUs (AMD EPYC).", "HSE06 band edges of a bulk crystal in our DFT code (16 atoms): 11 s on 16 vCPUs (AMD EPYC).", "r²SCAN+rVV10 relaxation of a slab in our DFT code, 3 runs (20 to 44 atoms): 51 to 107 s each on 16 vCPUs (AMD EPYC).", "r²SCAN+rVV10 single point of a slab in our DFT code, 3 runs (20 to 44 atoms): 22 to 76 s each on 16 vCPUs (AMD EPYC)."]}